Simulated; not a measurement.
{"material": "amorphous Si₄₉Ta₄₅Al₆ oxide", "family": "silicate, aluminate and oxynitride glasses", "design": {"Al": 6, "Mg": 0, "Sr": 0, "La": 0, "Y": 0, "Sc": 0, "Ta": 45, "Ti": 0, "nitrogen": 0}, "nominal_atomic_percent": {"Si": 15.34, "Ta": 14.09, "Al": 1.88, "O": 68.7}, "method": "One small cell of this glass, which a learned potential quenched from the melt. r²SCAN in the DFT code relaxed the atoms without spin, in a cell whose volume the potential had set, and HSE06 was run on the result. A gap lies between a cell's highest filled and lowest empty levels at Γ, so tail and defect states count. The formation energy is from the elements' crystals and O₂ and N₂ molecules, with no correction. The quench is many orders of magnitude faster than any real melt's, and the glass has no hydrogen or pores, so a deposited film may be denser or lighter. This composition may crystallise or unmix when it is really melted.", "check_against_measurements": "None of these values has been checked against measurements.", "atoms_in_the_cell": {"Al": 1, "O": 55, "Si": 13, "Ta": 11}, "shows_crystalline_order": false, "formation_energy_ev_per_atom": -2.935, "r2scan_gap_ev": 4.257, "hse06_gap_ev": 5.372, "relaxation": {"converged": true, "steps": 10, "energy_change_ev": -0.242, "largest_force_left_ev_per_angstrom": 0.02}, "structure_from_the_learned_potential": {"cubic_cell_side_angstrom": 10.81, "positions_angstrom": {"Al": [[1.623, 4.77, 6.099]], "O": [[3.425, 6.655, 4.162], [7.881, 6.142, 8.749], [3.429, 1.949, 0.775], [3.268, 6.922, 1.638], [5.009, 4.396, 4.694], [1.049, 10.173, 8.54], [1.488, 1.581, 9.847], [4.291, 2.063, 3.335], [9.403, 4.516, 1.581], [4.123, 9.278, 10.801], [4.029, 0.827, 5.641], [2.219, 9.733, 6.244], [0.525, 3.663, 6.858], [0.482, 6.092, 5.888], [6.851, 5.297, 1.481], [10.43, 1.484, 7.898], [0.547, 8.373, 4.219], [0.23, 7.927, 1.652], [7.576, 1.631, 9.264], [5.278, 8.958, 2.641], [8.771, 3.553, 7.924], [5.631, 9.576, 5.119], [8.325, 0.75, 3.897], [6.707, 8.296, 7.911], [3.81, 4.226, 1.981], [4.143, 1.5, 8.984], [2.12, 9.566, 2.39], [9.002, 6.912, 0.509], [6.624, 2.072, 5.426], [2.177, 4.33, 4.469], [6.115, 7.123, 4.309], [6.12, 5.974, 6.802], [9.441, 6.593, 3.693], [8.473, 7.064, 6.285], [7.842, 9.039, 3.705], [10.543, 8.79, 6.682], [9.28, 2.423, 5.669], [7.668, 4.084, 10.285], [4.049, 7.812, 6.376], [6.007, 3.484, 8.38], [4.224, 7.247, 8.881], [4.594, 9.955, 8.05], [3.089, 5.608, 6.854], [1.009, 5.448, 2.178], [10.238, 10.178, 2.801], [6.793, 10.039, 10.01], [3.345, 3.658, 9.411], [9.974, 0.163, 10.098], [1.817, 7.755, 7.927], [8.458, 1.964, 0.922], [7.968, 10.318, 1.516], [7.887, 3.281, 3.52], [5.927, 2.69, 1.397], [4.04, 3.115, 6.783], [6.17, 7.404, 10.608]], "Si": [[4.456, 3.011, 8.343], [9.996, 2.828, 7.083], [0.594, 9.042, 2.758], [7.528, 3.199, 8.914], [4.392, 2.712, 1.844], [8.08, 2.134, 4.656], [3.241, 7.057, 7.639], [7.332, 6.888, 7.42], [0.343, 0.688, 9.089], [8.625, 10.291, 2.973], [1.163, 9.13, 7.333], [3.009, 2.128, 10.027], [6.271, 8.691, 3.925]], "Ta": [[2.704, 5.363, 2.967], [7.479, 6.098, 10.649], [7.686, 3.546, 1.649], [8.189, 0.417, 10.634], [3.681, 8.688, 1.67], [5.492, 8.78, 9.367], [4.828, 2.494, 5.13], [4.127, 9.875, 6.285], [10.088, 6.242, 1.996], [4.894, 6.153, 5.358], [10.153, 7.373, 5.389]]}}, "structure_relaxed_by_dft": {"cubic_cell_side_angstrom": 10.81, "positions_angstrom": {"Al": [[1.569, 4.816, 6.128]], "O": [[3.515, 6.737, 4.026], [7.814, 6.101, 8.746], [3.395, 1.926, 0.795], [3.21, 6.913, 1.508], [4.923, 4.409, 4.698], [1.079, 10.204, 8.47], [1.508, 1.6, 9.787], [4.312, 2.098, 3.365], [9.348, 4.528, 1.65], [4.07, 9.281, 0.011], [4.065, 0.841, 5.667], [2.24, 9.746, 6.169], [0.547, 3.618, 6.84], [0.34, 6.087, 6.066], [6.781, 5.287, 1.431], [10.397, 1.485, 7.878], [0.684, 8.126, 4.24], [0.118, 8.006, 1.7], [7.72, 1.645, 9.26], [5.321, 8.894, 2.615], [8.763, 3.565, 7.849], [5.654, 9.535, 5.098], [8.271, 0.753, 3.83], [6.666, 8.279, 7.98], [3.69, 4.202, 1.992], [4.188, 1.486, 9.038], [2.156, 9.493, 2.466], [8.969, 6.897, 0.495], [6.646, 2.077, 5.441], [2.081, 4.512, 4.463], [6.189, 7.087, 4.305], [6.083, 5.996, 6.777], [9.422, 6.58, 3.701], [8.429, 7.117, 6.327], [7.871, 9.022, 3.708], [10.546, 8.848, 6.601], [9.31, 2.402, 5.612], [7.758, 4.073, 10.307], [4.059, 7.798, 6.338], [6.046, 3.478, 8.471], [4.202, 7.29, 8.866], [4.567, 9.927, 7.999], [3.039, 5.626, 6.851], [0.98, 5.496, 2.113], [10.326, 10.136, 3.123], [6.736, 10.108, 10.042], [3.38, 3.642, 9.436], [10.01, 0.175, 10.08], [1.817, 7.789, 7.846], [8.364, 1.904, 0.968], [8.276, 10.204, 1.469], [7.821, 3.287, 3.514], [5.87, 2.761, 1.389], [4.109, 3.111, 6.835], [6.19, 7.456, 10.599]], "Si": [[4.508, 2.986, 8.395], [9.991, 2.819, 7.045], [0.64, 8.977, 2.874], [7.593, 3.212, 8.923], [4.347, 2.72, 1.857], [8.083, 2.136, 4.617], [3.241, 7.07, 7.617], [7.282, 6.882, 7.442], [0.358, 0.702, 9.049], [8.712, 10.255, 3.008], [1.174, 9.16, 7.255], [3.025, 2.115, 10.036], [6.3, 8.66, 3.904]], "Ta": [[2.661, 5.427, 2.928], [7.45, 6.099, 10.65], [7.672, 3.551, 1.628], [8.218, 0.396, 10.629], [3.681, 8.641, 1.683], [5.465, 8.806, 9.4], [4.852, 2.491, 5.161], [4.137, 9.867, 6.24], [10.065, 6.27, 2.003], [4.888, 6.179, 5.307], [10.108, 7.371, 5.422]]}}, "run_times": ["a learned potential's quench at 7 K/ps in LAMMPS, 4 melts to a run, 4 runs (399 to 403 atoms): 3,568 to 4,491 s each on 4 vCPUs (AMD EPYC).", "a learned potential's quench of 6 small cells in LAMMPS (77 atoms): 197 s on 4 vCPUs (AMD EPYC).", "r²SCAN relaxation, 6 runs (77 to 83 atoms): 35 to 134 s each on 16 vCPUs (AMD EPYC, Intel Xeon).", "r²SCAN single point, 6 runs (77 to 83 atoms): 6 to 22 s each on 16 vCPUs (AMD EPYC, Intel Xeon).", "HSE06 single point, 6 runs (77 to 83 atoms): 12 to 58 s each on 16 vCPUs (AMD EPYC, Intel Xeon)."]}